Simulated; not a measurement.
{"series": "The size of As on a site of Al in crystals with a gap, at the charge 0", "what_changes": "the host", "about": "These values are gathered from the members' own records, and the series may have further members that aren't given here. A pair of members is compared in the methods that have both. The methods disagree on it if two put it in opposite orders, each by more than any stated margin, and it's otherwise too close to tell if one is within that margin. Signs are counted likewise. A percentage is null where the mean size is within the margin. Agreement between methods doesn't show that they're right.", "quantities": [{"quantity": "the relaxation volume, in Å³", "methods_and_checks": ["Plane-wave PAW DFT, from supercells' stresses, with each method on its own lattice. Against measurements, and as a share of their mean size, HSE06 missed the volumes of 12 dopants in Si, Ge, GaAs and diamond by 20% on average, the pressure shifts of 16 levels in Si, Ge, GaAs and InP by 19%, and the traceless dipoles of 6 defects in Si and diamond by 26%, with every clear sign right. Most of those levels' shifts are largely the band's own. No other host was checked, and so no oxide or nitride."], "members": [{"member": "wurtzite AlN", "HSE06": 7.2, "DD-r²SCAN": 7.1, "r²SCAN": 7.5}, {"member": "zinc-blende AlAs", "HSE06": 8.8, "DD-r²SCAN": 8.9, "r²SCAN": 9.1}, {"member": "α-Al2O3", "HSE06": 9.3, "DD-r²SCAN": 9.1, "r²SCAN": 9.4}], "agreement": {"margin": 0.7, "all methods": {"on_each_member's_sign": {"agree": 3, "disagree": 0}, "on_each_pair's_order": {"agree": 2, "disagree": 0, "too_close_to_tell": 1}}, "DD-r²SCAN against HSE06": {"on_each_member's_sign": {"agree": 3, "disagree": 0}, "on_each_pair's_order": {"agree": 2, "disagree": 0, "too_close_to_tell": 1}, "mean_difference": -0.0667, "mean_absolute_difference_as_percent_of_the_mean_size": 1.6, "mean_absolute_difference_in_changes_between_members_as_percent_of_their_mean_size": 14.3}, "r²SCAN against HSE06": {"on_each_member's_sign": {"agree": 3, "disagree": 0}, "on_each_pair's_order": {"agree": 2, "disagree": 0, "too_close_to_tell": 1}, "mean_difference": 0.233, "mean_absolute_difference_as_percent_of_the_mean_size": 2.8, "mean_absolute_difference_in_changes_between_members_as_percent_of_their_mean_size": 9.5}}}]}